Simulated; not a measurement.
{"material": "P-4m2 InGaSb₂(100) [zincblende (110)] on F-43m InSb(110)", "family": "junctions of semiconductors and insulators", "design": {"substrate": "InSb", "film": "InGaSb2", "fit": 1}, "method": "One abrupt interface between two stoichiometric slabs in vacuum, at 0 K, with the film strained to the substrate. Indices are on the axes of each space group's standard setting. Each crystal was relaxed beforehand in r²SCAN+rVV10 in VASP. The learned potential PET-MAD ranked its faces and endings, and with D3 chose the arrangement, and but for magnetic metals and some other magnets set the film's thinning and inner displacements and each slab's far face, which DFT holds as they are. r²SCAN+rVV10 in our DFT code (PAW, 480 eV, dipole correction) relaxed up to 6 Å on each side of the interface, and the same atoms of each slab alone, for up to three pairs of endings. The values are those of the pair with the highest work of separation less the cost of its two cuts, which is the potential's less what the bare slabs gain in DFT. Band edges are those of the unstrained bulk crystals in HSE06, plus any spin–orbit shift from r²SCAN in VASP, lined up by the atoms' potentials in each slab's middle, and followed to the interface along any field there.", "check_against_measurements": {"summary": "The valence offsets were compared with published measurements on 103 pairs, whatever face was measured, and the conduction offsets on 40, many of them derived from measured gaps. They were 0.91 and 0.93 eV off (root mean square). Half of the valence offsets were within 0.38 eV, but 19 missed by over 1 eV, and the worst by 3.9 eV. Sorted afterwards, those with a face that is said to be made neutral by a partly filled plane, or with a warning of a field, did no better than predicting no change, and those with a gap of over 6 eV were about 1.2 eV off. The work and the dipole are unchecked. About a fifth of the library was added after this comparison: most of its magnets, ordered alloys and semimetals, every crystal of over 24 atoms, and those with Pr, Nd or a noble gas.", "properties": {"valence offset": {"bar": "missed, with a mean error in a change of 0.92 eV, against a bar of 0.35 and 1.76 for predicting no change", "least_change_taken_as_resolved": "0.95 eV"}, "conduction offset": {"bar": "missed, with a mean error in a change of 0.70 eV, against a bar of 0.35 and 1.42 for predicting no change", "least_change_taken_as_resolved": "0.95 eV"}}}, "known_limit": "Our DFT code often warns that a k-mesh, which is shifted off Γ, lacks the crystal's symmetry. For 107 bulk crystals with that warning, the HSE06 gaps were within 0.1 eV of VASP's. Its effect on the slabs is untested.", "warnings": ["Under this face, InGaSb₂'s ordered cell has planes with unlike shares of In and Ga, where a random alloy's are alike. So its bare levels and the values belong to this ordering and ending, and needn't be the alloy's.", "InGaSb₂ is a small ordered cell, which stands for a crystal whose mixed atoms are usually disordered. Its gap and band edges may differ from a random one's by a few tenths of an eV.", "Nothing tests how far the two crystals would react in time, or whether this interface could be grown. Other faces, endings or oxygen contents can give very different values."], "caution": "Some of these results are doubtful; see the notes after them.", "substrate": {"formula": "InSb", "space_group": "F-43m", "lattice_lengths_A": [6.528, 6.528, 6.528], "face": "(110)", "cells_in_the_ending": 1, "outer_planes_before_relaxing": "InSb, InSb at 2.3 Å", "on_the_relaxed_bare_face": "each element's outermost atom lies at a depth of 0.0 Å for Sb and 0.8 Å for In", "hse06_gap_eV": 0.09, "r2scan_rvv10_gap_without_spin_orbit_coupling_eV": 0.09, "spin_orbit_coupling_included": true, "bare_ionisation_energy_eV": 4.59, "bare_electron_affinity_eV": 4.51}, "film": {"formula": "InGaSb2", "space_group": "P-4m2", "lattice_lengths_A": [4.445, 4.445, 6.388], "face": "(100)", "cells_in_the_ending": 1, "outer_planes_before_relaxing": "GaSb, InSb at 2.2 Å", "on_the_relaxed_bare_face": "each element's outermost atom lies at a depth of 0.0 Å for Sb, 0.8 Å for Ga and 2.3 Å for In", "note": "The lattice lengths are the unstrained crystal's, and the bare levels the strained film's.", "hse06_gap_eV": 0.11, "r2scan_rvv10_gap_without_spin_orbit_coupling_eV": 0.06, "spin_orbit_coupling_included": true, "bare_ionisation_energy_eV": 4.65, "bare_electron_affinity_eV": 4.54}, "fit": "1 cell of InGaSb₂(100) on 1 of InSb(110), with [010] along [1-10], in 30.1 Å² and 40 atoms; the film is strained by +3.9% and +2.2% in the plane and −1.6% along its normal", "values": {"valence_offset_eV": 0.05, "conduction_offset_eV": 0.08, "work_of_separation_J_per_m2": 1.16, "shortest_distance_across_A": 2.67, "interface_dipole_eV": 0.11, "alignment": "between types I and II, as the two valence edges are nearly level"}, "standard_errors": {}, "definitions": {"valence_offset_eV": "The film's valence edge less the substrate's.", "conduction_offset_eV": "The film's conduction edge less the substrate's.", "work_of_separation_J_per_m2": "The energy to part the interface into two relaxed slabs, with the film still strained.", "shortest_distance_across_A": "The shortest distance between an atom of the substrate and one of the film.", "interface_dipole_eV": "How far joining raises the film's levels against the substrate's, from where a common vacuum level puts them."}, "search": ["the learned potential PET-MAD, with D3's dispersion, relaxed 32 placings of 2 pairs of endings, and has a work of separation of 1.19 J/m² for this one", "InSb ends, before relaxing and in one cell of its face, in InSb, InSb at 2.3 Å", "InGaSb₂ ends, before relaxing and in one cell of its face, in GaSb, InSb at 2.2 Å", "InGaSb₂'s indices are on its ordered cell's axes, and its (100) is the (110) face of its parent zincblende"], "other_endings": ["in the same DFT with InGaSb₂ ending in InSb, GaSb at 2.2 Å, which ranks 0.04 J/m² behind: valence offset +0.08 eV, conduction offset +0.11 eV, dipole +0.03 eV and work of separation 1.12 J/m², with a bare ionisation energy of 4.54 eV for InGaSb₂ and In–Sb nearest across (its joined cell's furthest atom, of Sb, moved 0.08 Å; less sure, for charge in r²SCAN's own bands)"], "bonding": "shortest distance across 2.67 Å (Ga–Sb, the film's atom first); contacts within 1.17 times their covalent radii and 0.7 Å of both atoms' shortest: Ga–Sb 3.3 per nm² at 2.67 Å, Sb–In 3.3 per nm² at 2.83 Å", "structure": {"cell_A": [[4.616, 0.0, 0.0], [0.0, 6.528, 0.0], [0.0, 0.0, 57.6]], "symbols": "In Sb In Sb In Sb In Sb In Sb In Sb In Sb In Sb In Sb In Sb In Sb Ga Sb In Sb Ga Sb In Sb Ga Sb In Sb Ga Sb In Sb Ga Sb", "substrate_atoms": 20, "positions_from_the_learned_potential_A": [[2.3, 3.73, 8.11], [0.0, 5.1, 7.3], [0.01, 6.47, 9.8], [2.31, 1.58, 9.89], [2.31, 3.26, 12.17], [0.0, 4.9, 12.17], [0.0, 0.0, 14.47], [2.31, 1.63, 14.47], [2.31, 3.26, 16.78], [0.0, 4.9, 16.78], [0.0, 0.0, 19.09], [2.31, 1.63, 19.09], [2.31, 3.26, 21.4], [0.0, 4.9, 21.4], [0.0, 0.0, 23.71], [2.31, 1.63, 23.71], [2.3, 3.25, 26.02], [4.61, 4.88, 25.98], [4.6, 6.5, 28.28], [2.3, 1.63, 28.35], [4.58, 0.39, 49.56], [2.27, 1.82, 50.3], [2.28, 3.16, 48.0], [4.59, 4.63, 47.96], [4.58, 6.47, 45.77], [2.28, 1.64, 45.77], [2.27, 3.2, 43.58], [4.58, 4.68, 43.58], [4.58, 6.47, 41.4], [2.28, 1.64, 41.39], [2.27, 3.2, 39.21], [4.58, 4.68, 39.21], [4.58, 6.47, 37.02], [2.28, 1.64, 37.02], [2.28, 3.21, 34.84], [4.59, 4.69, 34.83], [4.59, 6.48, 32.64], [2.28, 1.64, 32.67], [2.29, 3.21, 30.5], [4.6, 4.68, 30.45]], "relaxed_positions_A": [[2.3, 3.73, 8.11], [0.0, 5.1, 7.3], [0.01, 6.47, 9.8], [2.31, 1.58, 9.89], [2.31, 3.26, 12.17], [0.0, 4.9, 12.17], [0.0, 0.0, 14.47], [2.31, 1.63, 14.47], [2.31, 3.26, 16.78], [0.0, 4.9, 16.78], [0.0, 0.0, 19.09], [2.31, 1.63, 19.09], [2.31, 3.26, 21.4], [0.0, 4.9, 21.4], [0.0, 0.0, 23.71], [2.31, 1.63, 23.71], [2.3, 3.25, 26.02], [4.61, 4.88, 25.98], [4.6, 6.5, 28.28], [2.3, 1.63, 28.35], [4.58, 0.39, 49.56], [2.27, 1.82, 50.3], [2.28, 3.16, 48.0], [4.59, 4.63, 47.96], [4.58, 6.47, 45.77], [2.28, 1.64, 45.77], [2.27, 3.2, 43.58], [4.58, 4.68, 43.58], [4.58, 6.47, 41.4], [2.28, 1.64, 41.39], [2.27, 3.2, 39.21], [4.58, 4.68, 39.21], [4.58, 6.47, 37.02], [2.28, 1.64, 37.02], [2.28, 3.21, 34.84], [4.59, 4.69, 34.83], [4.59, 6.48, 32.64], [2.28, 1.64, 32.67], [2.29, 3.21, 30.5], [4.6, 4.68, 30.45]], "largest_force_eV_per_A": 0.032}, "notes_on_the_results": {"warnings": ["r²SCAN inverts InSb's bands, at least with spin–orbit coupling, so its shifts are those of its p and s levels at Γ, which were told apart once beforehand. Its edges are less sure for that.", "r²SCAN inverts InGaSb₂'s bands, at least with spin–orbit coupling, so its shifts are those of its p and s levels at Γ, which were told apart once beforehand. Its edges are less sure for that."]}, "run_times": ["structure search with the learned potential PET-MAD and D3 (40 atoms): 112 s on 16 vCPUs (AMD EPYC).", "r²SCAN+rVV10 potentials and edges of a bulk crystal in our DFT code, 2 runs (2 to 4 atoms): 4 to 5 s each on 16 vCPUs (AMD EPYC).", "HSE06 band edges of a bulk crystal in our DFT code, 2 runs (2 to 4 atoms): 6 s each on 16 vCPUs (AMD EPYC).", "r²SCAN+rVV10 relaxation of a slab in our DFT code, 5 runs (20 to 40 atoms): 22 to 53 s each on 16 vCPUs (AMD EPYC, Intel Xeon).", "r²SCAN+rVV10 single point of a slab in our DFT code, 5 runs (20 to 40 atoms): 14 to 42 s each on 16 vCPUs (AMD EPYC, Intel Xeon)."]}